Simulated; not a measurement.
{"formula": "SrIrO4", "space_group": "Pbcm", "property": "magnetic ground state among collinear orders", "method": {"name": "r²SCAN", "program": "dft", "known_error": "On oxides and halides that come out as metals without a U in our tests, it told rightly whether a magnet has a net moment or is an antiferromagnet in 25 of 44, and gave moments to 32 of 38 that have no magnetic order. Its competing phases and elements may have used one too. Put on one zero, their energies agreed within 0.13 meV per atom in nine of ten, but about one magnetic run in fifty ended in another state."}, "notes": ["The moments are spins alone, and a site's is that within a sphere whose radius is about 0.4 of its atom's shortest bond. That holds only a third to three quarters of a 4d or 5d ion's spin.", "A label such as O3 counts that element's sites, in the structure's order.", "The values with spin–orbit coupling rest on a further run, with no atom moved and the spins started along c. All the others leave it out.", "The ground state's band edges weren't searched for again with spin–orbit coupling, so its gap with that may be too wide. The ground state's two gaps alone don't show whether spin–orbit coupling has inverted the bands.", "Without a U, r²SCAN can turn an insulating oxide or halide with moments into a metal.", "The magnetic orders were compared without spin–orbit coupling, which is strong on Ir, and can change which is lowest.", "r²SCAN can give a metal moments that are too large, or that the real one lacks, and can choose the wrong order."], "caution": "Some of these results are doubtful; see the notes after them.", "structure": {"cell": {"a": 5.573, "b": 7.346, "c": 7.357}, "sites": [["Sr", "4d", 0.4783, 0.1868, 0.25], ["Ir", "4a", 0, 0, 0], ["O", "4c", 0.1391, 0.25, 0], ["O", "4d", 0.1157, 0.5266, 0.25], ["O", "8e", 0.3032, 0.5806, 0.5684]], "relaxed_in": "r²SCAN", "starting_structure": "a guess, made by putting other elements into another crystal's structure, and relaxing or resizing it with learned potentials"}, "values": {"magnetic_order": "antiferromagnetic", "kind_of_order_is_decided_in_this_method": true, "net_moment_μB_per_formula_unit": 0.0, "site_moments_μB": {"Ir": [0.85, -0.85], "O3": [0.38, -0.38]}, "with_spin_orbit": {"sizes_of_spin_moments_μB": {"Ir": 0.75, "O": {"from": 0.0, "to": 0.35}}}, "without_it_on_the_same_k_points": {"sizes_of_spin_moments_μB": {"Ir": 0.84, "O": {"from": 0.0, "to": 0.38}}}, "list_of_orders": [{"order": "spins opposed in half of the Ir–Ir pairs at 3.70 Å, none at 5.49 Å and all at 7.39 Å", "energy_meV_per_magnetic_atom": -6.8}, {"order": "spins opposed in 1/4 of the Ir–Ir pairs at 3.70 Å, none at 5.49 Å and none at 7.39 Å", "energy_meV_per_magnetic_atom": -4.2}, {"order": "spins opposed in half of the Ir–Ir pairs at 3.70 Å, all at 5.49 Å and all at 7.39 Å", "energy_meV_per_magnetic_atom": -2.7}, {"order": "spins opposed in 1/4 of the Ir–Ir pairs at 3.70 Å, none at 5.49 Å and all at 7.39 Å", "energy_meV_per_magnetic_atom": -2.2}, {"order": "parallel spins", "energy_meV_per_magnetic_atom": 0}, {"order": "the ground state's order (spins opposed in all of the Ir–Ir pairs at 3.70 Å, all at 5.49 Å and none at 7.39 Å)", "energy_meV_per_magnetic_atom": 7.3}]}, "ground_state": {"method": "r²SCAN", "program": "dft", "energy_above_hull_meV_per_atom": 13}, "notes_on_the_results": {"notes": ["By their coarse meshes of k-points, the list's energies can be several meV off.", "Spins are opposed in all of the Ir–Ir pairs at 3.68 Å and in none at 5.20 Å.", "This is the lowest state found from 20 collinear starts. The list's distances and energies, per Ir, are from rougher runs with fewer k-points, on the structure relaxed from parallel spins. With the two compared states relaxed and with the full k-points, this state lies 9.5 meV per Ir below parallel spins. The order that is lowest in the list ends 0.3 meV per Ir above this one. The list leaves out further states, from −0.3 up.", "By our own fit to the orders' energies, the couplings compete. So a non-collinear order, which this search leaves out, may be lower.", "This order ends lower than in the list, after a relaxation that strains the crystal by up to 1.5%."]}}